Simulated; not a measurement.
{"series": "Wet etching by OH⁻, with 3 further water molecules: Ge(GeH₃)–GeH₃, with H or F on the centre", "what_changes": "the number of F groups on the centre", "about": "These values are gathered from the members' own records, and the series may have further members that aren't given here. A pair of members is compared in the methods that have both. The methods disagree on it if two put it in opposite orders, each by more than any stated margin, and it's otherwise too close to tell if one is within that margin. Signs are counted likewise. A percentage is null where the mean size is within the margin. Agreement between methods doesn't show that they're right.", "quantities": [{"quantity": "the free-energy barrier at 25 °C, in kJ/mol, as the largest rise from the separate reactants, their complex or an intermediate", "methods_and_checks": ["Each cluster is a free molecule, whose name gives the bond that breaks after a dash, or as atoms 1 and 2 of its SMILES, and one step's rate isn't a film's etch rate. The functionals' values are def2-TZVPD single points by PySCF 2.15.1, in SMD water unless another continuum is named, on B3LYP-D4's structures, which a learned potential proposed, and with B3LYP-D4's vibrations. Any CCSD(T) is Psi4 1.11's DLPNO, with MP2's correction to the basis limit and ωB97M-V's solvation. The separate reactants are the cluster alone, and the etchant with its waters, each at 1 mol/L but for water, which is pure. Every method's barrier is along the path whose top is the lowest found by ωB97M-V, though it may start from a minimum beside that path, and every method's highest free energy is on that same path, which needn't be the lowest by the other methods. These calculations missed their check against measurements. ωB97M-V's barriers are 13 kJ/mol (17%) off on average for molecules in water, and order 49 of 53 clearly different pairs rightly, but its differences are about as far off as the measured ones are large. Against films' etch rates it's 27 kJ/mol (30%) off for Si, Ge and their compounds, and 44 (54%) too low for metals' oxides. It orders only 24 of 35 clear pairs of films rightly, and wrongly makes nitride faster than silica in dilute HF, and Ge slower than Si in H₂O₂.", "Water's own path also runs in such a bath, so a barrier above water's doesn't mean that this etchant slows the step."], "members": [{"member": "GeH₂(GeH₃)–GeH₃", "note": "Direct. Its record lists a doubt.", "ωB97M-V": 110.6, "PBE0-D3(BJ)": 107.4, "r²SCAN-D4": 94.8, "LC-ωPBE-D3(BJ)": 120.1, "CCSD(T)": 112.3, "ωB97M-V in C-PCM": 101.6}, {"member": "GeH(GeH₃)F–GeH₃", "note": "Associative.", "ωB97M-V": 86.1, "PBE0-D3(BJ)": 80.6, "r²SCAN-D4": 69.3, "LC-ωPBE-D3(BJ)": 92.3, "ωB97M-V in C-PCM": 86.6}, {"member": "Ge(GeH₃)F₂–GeH₃", "note": "Associative.", "ωB97M-V": 106.0, "PBE0-D3(BJ)": 96.5, "r²SCAN-D4": 94.8, "LC-ωPBE-D3(BJ)": 112.3, "ωB97M-V in C-PCM": 97.3}], "agreement": {"margin": 4.0, "all methods": {"on_each_member's_sign": {"agree": 3, "disagree": 0}, "on_each_pair's_order": {"agree": 2, "disagree": 0, "too_close_to_tell": 1}}, "PBE0-D3(BJ) against ωB97M-V": {"on_each_member's_sign": {"agree": 3, "disagree": 0}, "on_each_pair's_order": {"agree": 3, "disagree": 0}, "mean_difference": -6.07, "mean_absolute_difference_as_percent_of_the_mean_size": 6.0, "mean_absolute_difference_in_changes_between_members_as_percent_of_their_mean_size": 25.7}, "r²SCAN-D4 against ωB97M-V": {"on_each_member's_sign": {"agree": 3, "disagree": 0}, "on_each_pair's_order": {"agree": 2, "disagree": 0, "too_close_to_tell": 1}, "mean_difference": -14.6, "mean_absolute_difference_as_percent_of_the_mean_size": 14.5, "mean_absolute_difference_in_changes_between_members_as_percent_of_their_mean_size": 22.9}, "LC-ωPBE-D3(BJ) against ωB97M-V": {"on_each_member's_sign": {"agree": 3, "disagree": 0}, "on_each_pair's_order": {"agree": 3, "disagree": 0}, "mean_difference": 7.33, "mean_absolute_difference_as_percent_of_the_mean_size": 7.3, "mean_absolute_difference_in_changes_between_members_as_percent_of_their_mean_size": 13.5}, "ωB97M-V in C-PCM against ωB97M-V": {"on_each_member's_sign": {"agree": 3, "disagree": 0}, "on_each_pair's_order": {"agree": 3, "disagree": 0}, "mean_difference": -5.73, "mean_absolute_difference_as_percent_of_the_mean_size": 6.0, "mean_absolute_difference_in_changes_between_members_as_percent_of_their_mean_size": 38.8}}}, {"quantity": "the path's highest free energy above the separate reactants at 25 °C, in kJ/mol", "methods_and_checks": ["Each cluster is a free molecule, whose name gives the bond that breaks after a dash, or as atoms 1 and 2 of its SMILES, and one step's rate isn't a film's etch rate. The functionals' values are def2-TZVPD single points by PySCF 2.15.1, in SMD water unless another continuum is named, on B3LYP-D4's structures, which a learned potential proposed, and with B3LYP-D4's vibrations. Any CCSD(T) is Psi4 1.11's DLPNO, with MP2's correction to the basis limit and ωB97M-V's solvation. The separate reactants are the cluster alone, and the etchant with its waters, each at 1 mol/L but for water, which is pure. Every method's barrier is along the path whose top is the lowest found by ωB97M-V, though it may start from a minimum beside that path, and every method's highest free energy is on that same path, which needn't be the lowest by the other methods. These calculations missed their check against measurements. ωB97M-V's barriers are 13 kJ/mol (17%) off on average for molecules in water, and order 49 of 53 clearly different pairs rightly, but its differences are about as far off as the measured ones are large. Against films' etch rates it's 27 kJ/mol (30%) off for Si, Ge and their compounds, and 44 (54%) too low for metals' oxides. It orders only 24 of 35 clear pairs of films rightly, and wrongly makes nitride faster than silica in dilute HF, and Ge slower than Si in H₂O₂.", "Water's own path also runs in such a bath, so a barrier above water's doesn't mean that this etchant slows the step."], "members": [{"member": "GeH₂(GeH₃)–GeH₃", "ωB97M-V": 110.6, "PBE0-D3(BJ)": 107.4, "r²SCAN-D4": 94.8, "LC-ωPBE-D3(BJ)": 120.1, "CCSD(T)": 112.3, "ωB97M-V in C-PCM": 101.6}, {"member": "GeH(GeH₃)F–GeH₃", "PBE0-D3(BJ)": 80.6, "r²SCAN-D4": 67.1, "LC-ωPBE-D3(BJ)": 92.3, "ωB97M-V in C-PCM": 71.6}, {"member": "Ge(GeH₃)F₂–GeH₃", "ωB97M-V": 64.1, "PBE0-D3(BJ)": 63.4, "r²SCAN-D4": 53.8, "LC-ωPBE-D3(BJ)": 74.4, "ωB97M-V in C-PCM": 49.1}]}]}